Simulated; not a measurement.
{"formula": "BaMn4Sb12", "space_group": "Im-3", "property": "orbital make-up of the electronic states", "method": {"name": "r²SCAN+rVV10, with Löwdin's projections of the states", "program": "our DFT code", "known_error": "In our tests on 61 crystals, our DFT code and VASP agreed within 0.05 eV on a centre and 1 point on a share nine times in ten, but another choice of orbitals often changes a share by 10 to 60% of itself, and typically moves a centre by 0.1 eV, or by 0.3 for an early metal's d and 0.7 for a metal's p."}, "notes": ["Our DFT code projects the states on free atoms' orbitals, made orthogonal by Löwdin's method, and our own script averages over energy, so counts and shares are approximate.", "A shell's centre is the mean energy of the middle 80% of its filled states, over all its element's atoms, and its marks are the means around their 10% and 90% points. Its count includes its share of the bonds, so a formally empty shell has one too.", "Energies are from the Fermi level, and states are counted down to −12 eV, or −17 for Ba 5p, Sb 5s and Sb 5p. A shell may have gaps between its marks, so its centre is a mean and needn't be a level. Weight in a distant band can pull a mark far out, and the centre too.", "Densities of states are of both spins, and are converged to about 5%, except beside narrow peaks and in dips. Those at the Fermi level are averaged over about 0.1 eV, so beside a steep edge they take in its tail.", "The rest of the states lies in shells that aren't named, such as most elements' outer s, or in no orbital, as between the atoms. Most metals' empty p shells aren't projected on, so their neighbours' counts and shares take in part of that weight.", "The empty d shell of Ba is projected on for the shares, and not for the counts.", "The d shell of Ba is wide enough to take in part of the neighbours' states, so its weight at the Fermi level can be too high.", "These states are calculated without spin–orbit coupling, which would split Ba 5p and Sb 5p.", "The remaining notes are on the crystal's structure and ground state.", "r²SCAN+rVV10 can give a metal moments that are too large, or that the real one lacks, and can choose the wrong order."], "caution": "The crystal's structure or ground state is in some doubt; see the notes after the results.", "values": {"filled_shells": {"Ba 5p": {"electrons_per_atom": 6.0, "centre_eV": -14.17, "lower_mark_eV": -14.2, "upper_mark_eV": -13.3}, "Mn 3d": {"electrons_per_atom": 5.6, "centre_eV": -3.26, "lower_mark_eV": -4.4, "upper_mark_eV": -1.3}, "Sb 5s": {"electrons_per_atom": 1.8, "centre_eV": -9.58, "lower_mark_eV": -11.7, "upper_mark_eV": -5.2}, "Sb 5p": {"electrons_per_atom": 3.5, "centre_eV": -3.23, "lower_mark_eV": -6.9, "upper_mark_eV": -1.1}}, "states_at_the_fermi_level_per_eV_per_atom": 0.49, "mean_states_per_eV_per_atom_in_ranges_from_the_fermi_level": {"−1.5 to 0 eV": 0.36, "−0.3 to 0 eV": 0.48, "0 to 0.3 eV": 0.48, "0 to 1.5 eV": 0.7}, "shares_at_the_fermi_level_percent": {"Sb 5p": 48, "Mn 3d": 34, "Sb 5s": 6, "Ba 5d": 6, "the rest": 6}, "states_at_the_fermi_level_per_eV_per_atom_of_its_element": {"Ba 5d": 0.51, "Mn 3d": 0.7, "Sb 5s": 0.043, "Sb 5p": 0.33}}, "structure": {"cell": {"a": 9.592}, "sites": [["Ba", "2a", 0, 0, 0], ["Mn", "8c", 0.25, 0.25, 0.25], ["Sb", "24g", 0, 0.1521, 0.3443]], "relaxed_in": "r²SCAN+rVV10", "starting_structure": "a guess, made by putting other elements into another crystal's structure, and relaxing or resizing it with learned potentials"}, "ground_state": {"method": "r²SCAN+rVV10", "program": "our DFT code", "energy_above_hull_meV_per_atom": 55, "magnetic_order": "antiferromagnetic"}, "notes_on_the_results": {"notes": ["Within 1.5 eV of the Fermi level the density of states, per eV and atom and averaged over about 0.1 eV, is highest (0.94) at +0.95 eV. Within 1.5 eV of the Fermi level it is lowest (0.15) at −1.00 eV.", "The remaining notes are on the crystal's structure and ground state.", "In its magnetic order, a distortion strains the crystal by up to 0.6% and shifts atoms by up to 0.02 Å, which is averaged out in the structure that is given."]}, "run_times": {"this_property": ["Our DFT code, r²SCAN+rVV10 single point with density of states, 2 runs (34 atoms, 4×4×4 k-mesh, 7×7×7 k-mesh for the density of states, spin-polarised): 7.0 to 8.8 min each on 16 vCPUs (AMD EPYC).", "Of these, the runs added for the analysis of the shells (methods run: r²SCAN+rVV10) used 1.9 vCPU-hours.", "Of these, the runs added for the analysis of the Fermi level (methods run: r²SCAN+rVV10) used 2.4 vCPU-hours.", "A calculation may also rest on runs that weren't added for it."]}}